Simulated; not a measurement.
{"material": "P-3m1 SrZn₂As₂(0001) on P-3m1 HfS₂(0001)", "family": "junctions of semiconductors and insulators", "design": {"substrate": "HfS2", "film": "SrZn2As2", "fit": 1}, "method": "One abrupt interface between two stoichiometric slabs in vacuum, at 0 K, with the film strained to the substrate. Indices are on the axes of each space group's standard setting. Each crystal was relaxed beforehand in r²SCAN+rVV10 in VASP. The learned potential PET-MAD ranked its faces and endings, and with D3 chose the arrangement, and but for magnetic metals and some other magnets set the film's thinning and inner displacements and each slab's far face, which DFT holds as they are. r²SCAN+rVV10 in our DFT code (PAW, 480 eV, dipole correction) relaxed up to 6 Å on each side of the interface, and the same atoms of each slab alone, for up to three pairs of endings. The values are those of the pair with the highest work of separation less the cost of its two cuts, which is the potential's less what the bare slabs gain in DFT. Band edges are those of the unstrained bulk crystals in HSE06, plus any spin–orbit shift from r²SCAN in VASP, lined up by the atoms' potentials in each slab's middle, and followed to the interface along any field there.", "check_against_measurements": {"summary": "The valence offsets were compared with published measurements on 103 pairs, whatever face was measured, and the conduction offsets on 40, many of them derived from measured gaps. They were 0.91 and 0.93 eV off (root mean square). Half of the valence offsets were within 0.38 eV, but 19 missed by over 1 eV, and the worst by 3.9 eV. Sorted afterwards, those with a face that is said to be made neutral by a partly filled plane, or with a warning of a field, did no better than predicting no change, and those with a gap of over 6 eV were about 1.2 eV off. The work and the dipole are unchecked. About a fifth of the library was added after this comparison: most of its magnets, ordered alloys and semimetals, every crystal of over 24 atoms, and those with Pr, Nd or a noble gas.", "properties": {"valence offset": {"bar": "missed, with a mean error in a change of 0.92 eV, against a bar of 0.35 and 1.76 for predicting no change", "least_change_taken_as_resolved": "0.95 eV"}, "conduction offset": {"bar": "missed, with a mean error in a change of 0.70 eV, against a bar of 0.35 and 1.42 for predicting no change", "least_change_taken_as_resolved": "0.95 eV"}}}, "warnings": ["Nothing tests how far the two crystals would react in time, or whether this interface could be grown. Other faces, endings or oxygen contents can give very different values."], "caution": "Some of these results are doubtful; see the notes after them.", "substrate": {"formula": "HfS2", "space_group": "P-3m1", "lattice_lengths_A": [3.63, 3.63, 5.885], "face": "(0001)", "cells_in_the_ending": 1, "outer_planes_before_relaxing": "S, Hf at 1.4 Å, S at 2.9 Å", "on_the_relaxed_bare_face": "each element's outermost atom lies at a depth of 0.0 Å for S and 1.4 Å for Hf", "hse06_gap_eV": 1.85, "r2scan_rvv10_gap_without_spin_orbit_coupling_eV": 1.33, "spin_orbit_coupling_included": true, "bare_ionisation_energy_eV": 6.81, "bare_electron_affinity_eV": 4.96}, "film": {"formula": "SrZn2As2", "space_group": "P-3m1", "lattice_lengths_A": [4.202, 4.202, 7.247], "face": "(0001)", "cells_in_the_ending": 1, "outer_planes_before_relaxing": "Zn, As at 0.7 Å, Sr at 2.7 Å", "on_the_relaxed_bare_face": "each element's outermost atom lies at a depth of 0.0 Å for Zn, 0.4 Å for As and 2.5 Å for Sr", "note": "The lattice lengths are the unstrained crystal's, and the bare levels the strained film's.", "hse06_gap_eV": 1.09, "r2scan_rvv10_gap_without_spin_orbit_coupling_eV": 0.73, "spin_orbit_coupling_included": true, "bare_ionisation_energy_eV": 4.7, "bare_electron_affinity_eV": 3.61}, "fit": "3 cells of SrZn₂As₂(0001) on 4 of HfS₂(0001), with [01-10] along [11-20], in 45.6 Å² and 108 atoms; the film is strained by −0.3% and −0.3% in the plane and +0.2% along its normal", "values": {"valence_offset_eV": 1.57, "conduction_offset_eV": 0.82, "work_of_separation_J_per_m2": 0.36, "shortest_distance_across_A": 2.66, "interface_dipole_eV": -0.54, "alignment": "staggered (type II), with the lower conduction edge in HfS₂ and the higher valence edge in SrZn₂As₂"}, "standard_errors": {"valence_offset_eV": 0.2, "conduction_offset_eV": 0.2, "interface_dipole_eV": 0.2}, "definitions": {"valence_offset_eV": "The film's valence edge less the substrate's.", "conduction_offset_eV": "The film's conduction edge less the substrate's.", "work_of_separation_J_per_m2": "The energy to part the interface into two relaxed slabs, with the film still strained.", "shortest_distance_across_A": "The shortest distance between an atom of the substrate and one of the film.", "interface_dipole_eV": "How far joining raises the film's levels against the substrate's, from where a common vacuum level puts them.", "standard_errors": "Rough allowances for tied endings, a field in a slab, charge in r²SCAN's bands or a semimetal's gap on the k-mesh. They aren't statistical, and leave out the method's own error."}, "search": ["the learned potential PET-MAD, with D3's dispersion, relaxed 32 placings, and has a work of separation of 0.50 J/m² for this one", "HfS₂ ends, before relaxing and in one cell of its face, in S, Hf at 1.4 Å, S at 2.9 Å", "SrZn₂As₂ ends, before relaxing and in one cell of its face, in Zn, As at 0.7 Å, Sr at 2.7 Å"], "other_endings": [], "bonding": "shortest distance across 2.66 Å (Zn–S, the film's atom first); contacts within 1.17 times their covalent radii and 0.7 Å of both atoms' shortest: none", "structure": {"cell_A": [[7.26, 0.0, 0.0], [-3.63, 6.287, 0.0], [0.0, 0.0, 64.0]], "symbols": "S Hf S S Hf S S Hf S S Hf S S Hf S S Hf S S Hf S S Hf S S Hf S S Hf S S Hf S S Hf S S Hf S S Hf S S Hf S S Hf S Zn As Sr As Zn Zn As Sr As Zn Zn As Sr As Zn Zn As Sr As Zn Zn As Sr As Zn Zn As Sr As Zn Zn As Sr As Zn Zn As Sr As Zn Zn As Sr As Zn Zn As Sr As Zn Zn As Sr As Zn Zn As Sr As Zn", "substrate_atoms": 48, "positions_from_the_learned_potential_A": [[1.81, 1.04, 6.96], [3.62, 6.27, 8.4], [-0.0, 2.09, 9.83], [1.81, 1.05, 12.84], [0.0, 0.0, 14.28], [-0.0, 2.1, 15.71], [1.81, 1.05, 18.73], [0.0, 0.0, 20.16], [-0.0, 2.1, 21.6], [1.83, 1.09, 24.57], [0.02, 0.05, 26.0], [0.01, 2.13, 27.45], [-0.0, 4.18, 6.96], [5.44, 3.13, 8.4], [-1.82, 5.23, 9.83], [-0.0, 4.19, 12.84], [5.44, 3.14, 14.28], [-1.81, 5.24, 15.71], [-0.0, 4.19, 18.73], [5.44, 3.14, 20.16], [-1.81, 5.24, 21.6], [0.02, 4.23, 24.58], [-1.8, 3.18, 25.99], [-1.79, 5.26, 27.44], [5.44, 1.04, 6.96], [-0.01, 6.27, 8.4], [3.63, 2.09, 9.83], [5.44, 1.05, 12.84], [3.63, 0.0, 14.28], [3.63, 2.1, 15.71], [5.44, 1.05, 18.73], [3.63, 0.0, 20.16], [3.63, 2.1, 21.6], [5.46, 1.07, 24.57], [3.64, 0.04, 26.0], [3.63, 2.14, 27.43], [3.63, 4.18, 6.96], [1.81, 3.13, 8.4], [1.81, 5.23, 9.83], [3.63, 4.19, 12.84], [1.81, 3.14, 14.28], [1.81, 5.24, 15.71], [3.63, 4.19, 18.73], [1.81, 3.14, 20.16], [1.81, 5.24, 21.6], [3.63, 4.23, 24.58], [1.83, 3.18, 26.0], [1.84, 5.3, 27.5], [4.42, 1.49, 57.04], [2.0, 5.68, 56.69], [-0.41, 1.5, 54.58], [4.43, 1.49, 52.61], [2.01, 5.68, 51.88], [4.43, 1.49, 50.01], [2.01, 5.68, 49.29], [-0.41, 1.49, 47.32], [4.43, 1.49, 45.34], [2.01, 5.68, 44.62], [4.43, 1.49, 42.75], [2.01, 5.68, 42.03], [-0.41, 1.49, 40.05], [4.43, 1.49, 38.08], [2.01, 5.68, 37.36], [4.43, 1.49, 35.48], [2.01, 5.68, 34.79], [-0.42, 1.48, 32.77], [4.44, 1.48, 30.76], [2.0, 5.66, 30.1], [0.79, 3.59, 57.04], [2.0, 1.49, 56.69], [3.22, 3.59, 54.58], [0.8, 3.59, 52.61], [2.01, 1.49, 51.88], [0.8, 3.59, 50.01], [2.01, 1.49, 49.29], [3.22, 3.59, 47.32], [0.8, 3.59, 45.34], [2.01, 1.49, 44.62], [0.8, 3.59, 42.75], [2.01, 1.49, 42.03], [3.22, 3.59, 40.05], [0.8, 3.59, 38.08], [2.01, 1.49, 37.36], [0.8, 3.59, 35.48], [2.01, 1.49, 34.78], [3.21, 3.59, 32.75], [0.8, 3.58, 30.79], [2.01, 1.49, 30.32], [-2.84, 5.68, 57.04], [-1.63, 3.59, 56.69], [-0.41, 5.69, 54.58], [-2.83, 5.68, 52.61], [-1.62, 3.59, 51.88], [-2.83, 5.68, 50.01], [-1.62, 3.59, 49.29], [-0.41, 5.68, 47.32], [-2.83, 5.68, 45.34], [-1.62, 3.59, 44.62], [-2.83, 5.68, 42.75], [-1.62, 3.59, 42.03], [-0.41, 5.68, 40.05], [-2.83, 5.68, 38.08], [-1.62, 3.59, 37.36], [-2.83, 5.68, 35.48], [-1.62, 3.59, 34.78], [-0.4, 5.68, 32.76], [-2.85, 5.68, 30.77], [-1.62, 3.59, 30.32]], "relaxed_positions_A": [[1.81, 1.04, 6.96], [3.62, 6.27, 8.4], [-0.0, 2.09, 9.83], [1.81, 1.05, 12.84], [0.0, 0.0, 14.28], [0.0, 2.1, 15.71], [1.81, 1.05, 18.73], [0.0, 0.0, 20.16], [0.0, 2.1, 21.6], [1.83, 1.09, 24.57], [0.03, 0.05, 26.0], [0.0, 2.13, 27.45], [-0.0, 4.18, 6.96], [5.44, 3.13, 8.4], [-1.82, 5.23, 9.83], [0.0, 4.19, 12.84], [5.44, 3.14, 14.28], [-1.81, 5.24, 15.71], [0.0, 4.19, 18.73], [5.44, 3.14, 20.16], [-1.81, 5.24, 21.6], [0.03, 4.24, 24.58], [-1.8, 3.18, 25.98], [-1.79, 5.27, 27.44], [5.44, 1.04, 6.96], [-0.01, 6.27, 8.4], [3.63, 2.09, 9.83], [5.44, 1.05, 12.84], [3.63, 0.0, 14.28], [3.63, 2.1, 15.71], [5.44, 1.05, 18.73], [3.63, 0.0, 20.16], [3.63, 2.1, 21.6], [5.46, 1.07, 24.57], [3.64, 0.05, 26.01], [3.64, 2.14, 27.44], [3.63, 4.18, 6.96], [1.81, 3.13, 8.4], [1.81, 5.23, 9.83], [3.63, 4.19, 12.84], [1.81, 3.14, 14.28], [1.81, 5.24, 15.71], [3.63, 4.19, 18.73], [1.81, 3.14, 20.16], [1.81, 5.24, 21.6], [3.63, 4.24, 24.58], [1.83, 3.17, 26.02], [1.84, 5.3, 27.5], [4.42, 1.48, 57.05], [2.0, 5.67, 56.7], [-0.42, 1.48, 54.59], [4.42, 1.48, 52.62], [2.0, 5.67, 51.9], [4.42, 1.48, 50.03], [2.0, 5.67, 49.3], [-0.42, 1.48, 47.33], [4.42, 1.48, 45.36], [2.0, 5.67, 44.63], [4.42, 1.48, 42.76], [2.0, 5.67, 42.04], [-0.42, 1.48, 40.07], [4.42, 1.48, 38.09], [2.0, 5.67, 37.37], [4.42, 1.48, 35.5], [2.0, 5.67, 34.8], [-0.42, 1.47, 32.8], [4.44, 1.47, 30.76], [2.0, 5.66, 30.13], [0.79, 3.58, 57.05], [2.0, 1.48, 56.7], [3.21, 3.58, 54.59], [0.79, 3.58, 52.62], [2.0, 1.48, 51.9], [0.79, 3.58, 50.03], [2.0, 1.48, 49.3], [3.21, 3.58, 47.33], [0.79, 3.58, 45.36], [2.0, 1.48, 44.63], [0.79, 3.58, 42.76], [2.0, 1.48, 42.04], [3.21, 3.58, 40.07], [0.79, 3.58, 38.09], [2.0, 1.48, 37.37], [0.79, 3.58, 35.5], [2.01, 1.48, 34.79], [3.21, 3.59, 32.79], [0.79, 3.58, 30.77], [2.01, 1.48, 30.34], [-2.84, 5.67, 57.05], [-1.63, 3.57, 56.7], [-0.42, 5.68, 54.59], [-2.84, 5.67, 52.62], [-1.63, 3.58, 51.9], [-2.84, 5.67, 50.03], [-1.63, 3.58, 49.3], [-0.42, 5.67, 47.33], [-2.84, 5.67, 45.36], [-1.63, 3.58, 44.63], [-2.84, 5.67, 42.76], [-1.63, 3.58, 42.04], [-0.42, 5.67, 40.07], [-2.84, 5.67, 38.09], [-1.63, 3.58, 37.37], [-2.84, 5.67, 35.5], [-1.63, 3.58, 34.79], [-0.4, 5.67, 32.79], [-2.85, 5.68, 30.76], [-1.62, 3.58, 30.33]], "largest_force_eV_per_A": 0.014}, "notes_on_the_results": {"warnings": ["In r²SCAN's narrower gaps the two crystals' bands overlap, so charge that passes between them may make the offsets too small."]}, "run_times": ["structure search with the learned potential PET-MAD and D3 (108 atoms): 100 s on 16 vCPUs (AMD EPYC).", "r²SCAN+rVV10 potentials and edges of a bulk crystal in our DFT code, 2 runs (3 to 5 atoms): 5 s each on 16 vCPUs (AMD EPYC).", "HSE06 band edges of a bulk crystal in our DFT code, 2 runs (3 to 5 atoms): 7 to 8 s each on 16 vCPUs (AMD EPYC).", "r²SCAN+rVV10 relaxation of a slab in our DFT code, 3 runs (48 to 108 atoms): 23 to 397 s each on 16 vCPUs (AMD EPYC, Intel Xeon).", "r²SCAN+rVV10 single point of a slab in our DFT code, 3 runs (48 to 108 atoms): 16 to 707 s each on 16 vCPUs (AMD EPYC, Intel Xeon)."]}